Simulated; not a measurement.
{"series": "Clusters of 6 atoms on bare monoclinic ZrO₂(-111)", "what_changes": "the metal", "about": "These values are gathered from the members' own records, and the series may have further members that aren't given here. A pair of members is compared in the methods that have both. The methods disagree on it if two put it in opposite orders, each by more than any stated margin, and it's otherwise too close to tell if one is within that margin. Signs are counted likewise. A percentage is null where the mean size is within the margin. Agreement between methods doesn't show that they're right.", "quantities": [{"quantity": "heaped less flat, for the whole cluster (positive if flat is lower), in eV", "methods_and_checks": ["Slab DFT in our DFT code, on the lowest flat and heaped clusters that a search with learned potentials and DFT found. Each semilocal method relaxed those, and any hybrid's or VASP's values are single points. A positive binding is a gain. One that breaks or much stretches a bond of the slab counts as reacted, and is used only where no other was found, or where most clusters react. A cluster is heaped if an atom sits on top of others, or stands over 1.2 Å above one and clearly further from the slab, so an upright one counts. Any other is called flat, and can be tilted, puckered or even three-dimensional. Either may be a saddle. This method missed our own marks against measurements. In r²SCAN+rVV10, dimers' binding on metals had a median error of 47% (0.09 eV; always guessing the measured median gives 34%), too strong in 6 of 14, with the right sign in 10 of 11 changes over 0.1 eV. Lone atoms' binding, nearly all on metals, had a median error of 26% (0.53 eV; always guessing the measured median gives 15%), too strong in 21 of 26, with the right sign in 48 of 62 changes over 0.1 eV. Whether the flat cluster of six is the lower gave the observed wetting in 50 of 59 pairs, and wrongly said 'wets' in 9 and 'does not wet' in 0, while guessing that metals alone are wetted gets 50. No nitride, silica or passivated face was among these. The search can miss a form's lowest cluster, and the slab, its mesh or a sheet's cell can be too small. A search of twice the effort from another seed, on 25 random pairs whose surface mostly stays intact, ended over 0.1 eV lower for 8 of 129 structures and as much higher for 1 (by at most 1.2 eV, or 11% of that one's binding against free atoms). It found 6 forms that the first hadn't, and missed 3. With a denser mesh (and a metal one layer thicker) or a wider sheet, the binding per atom of 12 clusters of four against free atoms moved by at most 0.09 eV (2%). Heaped less flat moved by at most 0.11 eV (10% of its mean size), but for one case whose new search missed the lowest heap, by 2.0 eV."], "members": [{"member": "Co", "note": "Its flat form's atoms differ in height by 1.0 Å, so that form isn't a level layer. Its own record lists doubts.", "r²SCAN+rVV10": -0.25, "PBEsol": -0.52, "rev-vdW-DF2": -0.31, "HSE06+D3(BJ)": -0.38}, {"member": "Cu", "r²SCAN+rVV10": 0.52, "PBEsol": 0.48, "rev-vdW-DF2": 0.39, "HSE06+D3(BJ)": 0.39}, {"member": "Ir", "note": "Its own record lists doubts.", "r²SCAN+rVV10": -0.11, "PBEsol": -0.4, "rev-vdW-DF2": -0.03, "HSE06+D3(BJ)": -0.6}, {"member": "Mo", "note": "Its own record lists doubts.", "r²SCAN+rVV10": -1.35, "PBEsol": -1.37, "rev-vdW-DF2": -1.18, "HSE06+D3(BJ)": -0.88}, {"member": "Rh", "note": "Its own record lists doubts.", "r²SCAN+rVV10": -1.14, "PBEsol": -1.51, "rev-vdW-DF2": -1.4, "HSE06+D3(BJ)": -0.89}, {"member": "Ru", "note": "Its flat form's atoms differ in height by 0.8 Å, so that form isn't a level layer. Its own record lists doubts.", "r²SCAN+rVV10": -1.58, "PBEsol": -1.99, "rev-vdW-DF2": -1.86, "HSE06+D3(BJ)": -0.9}, {"member": "W", "note": "Its own record lists doubts.", "r²SCAN+rVV10": -1.52, "PBEsol": -1.57, "rev-vdW-DF2": -1.36, "HSE06+D3(BJ)": -1.01}], "agreement": {"margin": 0.05, "all methods": {"on_each_member's_sign": {"agree": 6, "disagree": 0, "too_close_to_tell": 1}, "on_each_pair's_order": {"agree": 15, "disagree": 3, "too_close_to_tell": 3}}, "PBEsol against r²SCAN+rVV10": {"on_each_member's_sign": {"agree": 7, "disagree": 0}, "on_each_pair's_order": {"agree": 20, "disagree": 1}, "mean_difference": -0.207, "mean_absolute_difference_as_percent_of_the_mean_size": 22.4, "mean_absolute_difference_in_changes_between_members_as_percent_of_their_mean_size": 20.3}, "rev-vdW-DF2 against r²SCAN+rVV10": {"on_each_member's_sign": {"agree": 6, "disagree": 0, "too_close_to_tell": 1}, "on_each_pair's_order": {"agree": 19, "disagree": 1, "too_close_to_tell": 1}, "mean_difference": -0.0457, "mean_absolute_difference_as_percent_of_the_mean_size": 17.6, "mean_absolute_difference_in_changes_between_members_as_percent_of_their_mean_size": 23.5}, "HSE06+D3(BJ) against r²SCAN+rVV10": {"on_each_member's_sign": {"agree": 7, "disagree": 0}, "on_each_pair's_order": {"agree": 16, "disagree": 2, "too_close_to_tell": 3}, "mean_difference": 0.166, "mean_absolute_difference_as_percent_of_the_mean_size": 41.1, "mean_absolute_difference_in_changes_between_members_as_percent_of_their_mean_size": 52.7}}}, {"quantity": "binding per atom, against lone adatoms, in eV", "methods_and_checks": ["Slab DFT in our DFT code, on the lowest flat and heaped clusters that a search with learned potentials and DFT found. Each semilocal method relaxed those, and any hybrid's or VASP's values are single points. A positive binding is a gain. One that breaks or much stretches a bond of the slab counts as reacted, and is used only where no other was found, or where most clusters react. A cluster is heaped if an atom sits on top of others, or stands over 1.2 Å above one and clearly further from the slab, so an upright one counts. Any other is called flat, and can be tilted, puckered or even three-dimensional. Either may be a saddle. This method missed our own marks against measurements. In r²SCAN+rVV10, dimers' binding on metals had a median error of 47% (0.09 eV; always guessing the measured median gives 34%), too strong in 6 of 14, with the right sign in 10 of 11 changes over 0.1 eV. Lone atoms' binding, nearly all on metals, had a median error of 26% (0.53 eV; always guessing the measured median gives 15%), too strong in 21 of 26, with the right sign in 48 of 62 changes over 0.1 eV. Whether the flat cluster of six is the lower gave the observed wetting in 50 of 59 pairs, and wrongly said 'wets' in 9 and 'does not wet' in 0, while guessing that metals alone are wetted gets 50. No nitride, silica or passivated face was among these. The search can miss a form's lowest cluster, and the slab, its mesh or a sheet's cell can be too small. A search of twice the effort from another seed, on 25 random pairs whose surface mostly stays intact, ended over 0.1 eV lower for 8 of 129 structures and as much higher for 1 (by at most 1.2 eV, or 11% of that one's binding against free atoms). It found 6 forms that the first hadn't, and missed 3. With a denser mesh (and a metal one layer thicker) or a wider sheet, the binding per atom of 12 clusters of four against free atoms moved by at most 0.09 eV (2%). Heaped less flat moved by at most 0.11 eV (10% of its mean size), but for one case whose new search missed the lowest heap, by 2.0 eV."], "members": [{"member": "Co", "note": "Its flat form's atoms differ in height by 1.0 Å, so that form isn't a level layer. Its own record lists doubts.", "r²SCAN+rVV10": 1.24, "PBEsol": 1.87, "rev-vdW-DF2": 1.66, "HSE06+D3(BJ)": 0.97}, {"member": "Cu", "r²SCAN+rVV10": 1.28, "PBEsol": 1.42, "rev-vdW-DF2": 1.27, "HSE06+D3(BJ)": 1.19}, {"member": "Ir", "note": "Its own record lists doubts.", "r²SCAN+rVV10": 2.02, "PBEsol": 2.11, "rev-vdW-DF2": 2.08, "HSE06+D3(BJ)": 1.91}, {"member": "Mo", "note": "Its own record lists doubts.", "r²SCAN+rVV10": 2.43, "PBEsol": 2.73, "rev-vdW-DF2": 2.69, "HSE06+D3(BJ)": 2.25}, {"member": "Rh", "note": "Its own record lists doubts.", "r²SCAN+rVV10": 1.2, "PBEsol": 1.42, "rev-vdW-DF2": 1.32, "HSE06+D3(BJ)": 0.99}, {"member": "Ru", "note": "Its flat form's atoms differ in height by 0.8 Å, so that form isn't a level layer. Its own record lists doubts.", "r²SCAN+rVV10": 1.69, "PBEsol": 1.77, "rev-vdW-DF2": 1.75, "HSE06+D3(BJ)": 1.4}, {"member": "W", "note": "Its own record lists doubts.", "r²SCAN+rVV10": 3.04, "PBEsol": 2.99, "rev-vdW-DF2": 2.99, "HSE06+D3(BJ)": 2.91}], "agreement": {"margin": 0.04, "all methods": {"on_each_member's_sign": {"agree": 7, "disagree": 0}, "on_each_pair's_order": {"agree": 17, "disagree": 3, "too_close_to_tell": 1}}, "PBEsol against r²SCAN+rVV10": {"on_each_member's_sign": {"agree": 7, "disagree": 0}, "on_each_pair's_order": {"agree": 17, "disagree": 1, "too_close_to_tell": 3}, "mean_difference": 0.201, "mean_absolute_difference_as_percent_of_the_mean_size": 11.7, "mean_absolute_difference_in_changes_between_members_as_percent_of_their_mean_size": 30.2}, "rev-vdW-DF2 against r²SCAN+rVV10": {"on_each_member's_sign": {"agree": 7, "disagree": 0}, "on_each_pair's_order": {"agree": 18, "disagree": 1, "too_close_to_tell": 2}, "mean_difference": 0.123, "mean_absolute_difference_as_percent_of_the_mean_size": 7.6, "mean_absolute_difference_in_changes_between_members_as_percent_of_their_mean_size": 23.3}, "HSE06+D3(BJ) against r²SCAN+rVV10": {"on_each_member's_sign": {"agree": 7, "disagree": 0}, "on_each_pair's_order": {"agree": 19, "disagree": 0, "too_close_to_tell": 2}, "mean_difference": -0.183, "mean_absolute_difference_as_percent_of_the_mean_size": 9.9, "mean_absolute_difference_in_changes_between_members_as_percent_of_their_mean_size": 11.6}}}, {"quantity": "energy per atom over the bulk metal, in eV", "methods_and_checks": ["Slab DFT in our DFT code, on the lowest flat and heaped clusters that a search with learned potentials and DFT found. Each semilocal method relaxed those, and any hybrid's or VASP's values are single points. A positive binding is a gain. One that breaks or much stretches a bond of the slab counts as reacted, and is used only where no other was found, or where most clusters react. A cluster is heaped if an atom sits on top of others, or stands over 1.2 Å above one and clearly further from the slab, so an upright one counts. Any other is called flat, and can be tilted, puckered or even three-dimensional. Either may be a saddle. This method missed our own marks against measurements. In r²SCAN+rVV10, dimers' binding on metals had a median error of 47% (0.09 eV; always guessing the measured median gives 34%), too strong in 6 of 14, with the right sign in 10 of 11 changes over 0.1 eV. Lone atoms' binding, nearly all on metals, had a median error of 26% (0.53 eV; always guessing the measured median gives 15%), too strong in 21 of 26, with the right sign in 48 of 62 changes over 0.1 eV. Whether the flat cluster of six is the lower gave the observed wetting in 50 of 59 pairs, and wrongly said 'wets' in 9 and 'does not wet' in 0, while guessing that metals alone are wetted gets 50. No nitride, silica or passivated face was among these. The search can miss a form's lowest cluster, and the slab, its mesh or a sheet's cell can be too small. A search of twice the effort from another seed, on 25 random pairs whose surface mostly stays intact, ended over 0.1 eV lower for 8 of 129 structures and as much higher for 1 (by at most 1.2 eV, or 11% of that one's binding against free atoms). It found 6 forms that the first hadn't, and missed 3. With a denser mesh (and a metal one layer thicker) or a wider sheet, the binding per atom of 12 clusters of four against free atoms moved by at most 0.09 eV (2%). Heaped less flat moved by at most 0.11 eV (10% of its mean size), but for one case whose new search missed the lowest heap, by 2.0 eV."], "members": [{"member": "Co", "note": "Its flat form's atoms differ in height by 1.0 Å, so that form isn't a level layer. Its own record lists doubts.", "r²SCAN+rVV10": 1.59, "PBEsol": 1.82, "rev-vdW-DF2": 1.72}, {"member": "Cu", "r²SCAN+rVV10": 1.22, "PBEsol": 1.21, "rev-vdW-DF2": 1.09}, {"member": "Ir", "note": "Its own record lists doubts.", "r²SCAN+rVV10": 2.44, "PBEsol": 2.47, "rev-vdW-DF2": 2.36}, {"member": "Mo", "note": "Its own record lists doubts.", "r²SCAN+rVV10": 2.28, "PBEsol": 2.24, "rev-vdW-DF2": 2.15}, {"member": "Rh", "note": "Its own record lists doubts.", "r²SCAN+rVV10": 1.88, "PBEsol": 1.96, "rev-vdW-DF2": 1.86}, {"member": "Ru", "note": "Its flat form's atoms differ in height by 0.8 Å, so that form isn't a level layer. Its own record lists doubts.", "r²SCAN+rVV10": 2.34, "PBEsol": 2.39, "rev-vdW-DF2": 2.27}, {"member": "W", "note": "Its own record lists doubts.", "r²SCAN+rVV10": 2.87, "PBEsol": 2.76, "rev-vdW-DF2": 2.65}], "agreement": {"margin": 0.04, "all methods": {"on_each_member's_sign": {"agree": 7, "disagree": 0}, "on_each_pair's_order": {"agree": 21, "disagree": 0}}, "PBEsol against r²SCAN+rVV10": {"on_each_member's_sign": {"agree": 7, "disagree": 0}, "on_each_pair's_order": {"agree": 21, "disagree": 0}, "mean_difference": 0.0329, "mean_absolute_difference_as_percent_of_the_mean_size": 3.8, "mean_absolute_difference_in_changes_between_members_as_percent_of_their_mean_size": 18.6}, "rev-vdW-DF2 against r²SCAN+rVV10": {"on_each_member's_sign": {"agree": 7, "disagree": 0}, "on_each_pair's_order": {"agree": 21, "disagree": 0}, "mean_difference": -0.0743, "mean_absolute_difference_as_percent_of_the_mean_size": 5.3, "mean_absolute_difference_in_changes_between_members_as_percent_of_their_mean_size": 18.7}}}]}